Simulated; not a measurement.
{"series": "Reactions of Ru(CH2CHCHCH2)(PhEt) in the gas: abstraction at C–H", "what_changes": "the other molecule", "about": "These values are gathered from the members' own records, and the series may have further members that aren't given here. A pair of members is compared in the methods that have both. The methods disagree on it if two put it in opposite orders, each by more than any stated margin, and it's otherwise too close to tell if one is within that margin. Signs are counted likewise. A percentage is null where the mean size is within the margin. Agreement between methods doesn't show that they're right.", "quantities": [{"quantity": "the reaction's enthalpy at 298 K, in kJ/mol", "methods_and_checks": ["Single points in def2-TZVPD in PySCF, on ωB97X-D3(BJ) structures (or in a few cases ωB97X-V's) that the learned potential OrbMol-v2 proposed, with harmonic thermal terms. Each is one reaction of free molecules in the gas, which was listed by rule, and the pair may react faster in another way. Against measurements on small molecules, ωB97M-V missed three of our five marks. Its reaction enthalpies are off by 7 kJ/mol on average (8%) in 27 cases with no transition metal, which passed, and by 20 (24%) in 14 with one, which missed. Its 16 rates of abstraction are off threefold on average, which passed. Its 12 other rates are off twentyfold, and their changes between like cases by 106%, which missed. The worst are its only two of transition metals: Ti(NMe2)4 with NH3 is ten million times too slow, for no known reason, and Fe(CO)4 with H2, which changes spin, 20,000 times too fast. Its 20 activation energies are off by 7 kJ/mol (42%), which missed. In that order CCSD(T), which lacks that Ti case, is off by 6%, 16%, elevenfold, eightfold and 21%. Four more cases have no calculated rate. Nearly all the rates are of silanes and germanes, and none is of Mo, W, Ru, Rh or Ir, nor of an exchange between centres, a silylation, an addition to an oxo or a transfer of O."], "members": [{"member": "Ru(CH2CHCHCH2)(PhEt) + Br → Ru(cyclo[C(CH2CH2)CHCHCHCHCH])(CH2CHCHCH2) + HBr (PhEt is ethylbenzene, C8H10)", "note": "Its own record has doubts.", "ωB97M-V": 63.9, "PW6B95-D3(BJ)": 56.8, "PBE0-D3(BJ)": 50.5, "r²SCAN-D4": 37.0}, {"member": "Ru(CH2CHCHCH2)(PhEt) + Br → Ru(cyclo[C(CHCH3)CHCHCHCHCH])(CH2CHCHCH2) + HBr (PhEt is ethylbenzene, C8H10)", "note": "Its own record has doubts.", "ωB97M-V": 19.3, "PW6B95-D3(BJ)": 2.2, "PBE0-D3(BJ)": 0.3, "r²SCAN-D4": -15.6}, {"member": "Ru(CH2CHCHCH2)(PhEt) + CH3 → Ru(cyclo[C(CH2CH2)CHCHCHCHCH])(CH2CHCHCH2) + CH4 (PhEt is ethylbenzene, C8H10)", "ωB97M-V": -16.6, "PW6B95-D3(BJ)": -20.8, "PBE0-D3(BJ)": -18.3, "r²SCAN-D4": -17.9}, {"member": "Ru(CH2CHCHCH2)(PhEt) + CH3 → Ru(cyclo[C(CHCH3)CHCHCHCHCH])(CH2CHCHCH2) + CH4 (PhEt is ethylbenzene, C8H10)", "ωB97M-V": -61.3, "PW6B95-D3(BJ)": -75.4, "PBE0-D3(BJ)": -68.5, "r²SCAN-D4": -70.5}, {"member": "Ru(CH2CHCHCH2)(PhEt) + Cl → Ru(cyclo[C(CH2CH2)CHCHCHCHCH])(CH2CHCHCH2) + HCl (PhEt is ethylbenzene, C8H10)", "note": "Its own record has doubts.", "ωB97M-V": -9.1, "PW6B95-D3(BJ)": -10.3, "PBE0-D3(BJ)": -14.8, "r²SCAN-D4": -26.0}, {"member": "Ru(CH2CHCHCH2)(PhEt) + Cl → Ru(cyclo[C(CHCH3)CHCHCHCHCH])(CH2CHCHCH2) + HCl (PhEt is ethylbenzene, C8H10)", "note": "Its own record has doubts.", "ωB97M-V": -53.8, "PW6B95-D3(BJ)": -64.9, "PBE0-D3(BJ)": -65.0, "r²SCAN-D4": -78.7}, {"member": "Ru(CH2CHCHCH2)(PhEt) + F → Ru(cyclo[C(CH2CH2)CHCHCHCHCH])(CH2CHCHCH2) + HF (PhEt is ethylbenzene, C8H10)", "note": "Its own record has doubts.", "ωB97M-V": -138.5, "PW6B95-D3(BJ)": -140.0, "PBE0-D3(BJ)": -140.8, "r²SCAN-D4": -153.3}, {"member": "Ru(CH2CHCHCH2)(PhEt) + F → Ru(cyclo[C(CHCH3)CHCHCHCHCH])(CH2CHCHCH2) + HF (PhEt is ethylbenzene, C8H10)", "note": "Its own record has doubts.", "ωB97M-V": -183.1, "PW6B95-D3(BJ)": -194.6, "PBE0-D3(BJ)": -191.0, "r²SCAN-D4": -205.9}, {"member": "Ru(CH2CHCHCH2)(PhEt) + H → Ru(cyclo[C(CH2CH2)CHCHCHCHCH])(CH2CHCHCH2) + H2 (PhEt is ethylbenzene, C8H10)", "ωB97M-V": -9.0, "PW6B95-D3(BJ)": -12.5, "PBE0-D3(BJ)": -7.2, "r²SCAN-D4": -26.7}, {"member": "Ru(CH2CHCHCH2)(PhEt) + H → Ru(cyclo[C(CHCH3)CHCHCHCHCH])(CH2CHCHCH2) + H2 (PhEt is ethylbenzene, C8H10)", "ωB97M-V": -53.7, "PW6B95-D3(BJ)": -67.2, "PBE0-D3(BJ)": -57.4, "r²SCAN-D4": -79.4}, {"member": "Ru(CH2CHCHCH2)(PhEt) + NH2 → Ru(cyclo[C(CH2CH2)CHCHCHCHCH])(CH2CHCHCH2) + NH3 (PhEt is ethylbenzene, C8H10)", "ωB97M-V": -25.0, "PW6B95-D3(BJ)": -25.8, "PBE0-D3(BJ)": -26.8, "r²SCAN-D4": -28.1}, {"member": "Ru(CH2CHCHCH2)(PhEt) + NH2 → Ru(cyclo[C(CHCH3)CHCHCHCHCH])(CH2CHCHCH2) + NH3 (PhEt is ethylbenzene, C8H10)", "ωB97M-V": -69.7, "PW6B95-D3(BJ)": -80.5, "PBE0-D3(BJ)": -77.0, "r²SCAN-D4": -80.7}, {"member": "Ru(CH2CHCHCH2)(PhEt) + O → Ru(cyclo[C(CH2CH2)CHCHCHCHCH])(CH2CHCHCH2) + OH (PhEt is ethylbenzene, C8H10) (O as a triplet)", "note": "Its own record has doubts.", "ωB97M-V": -7.7, "PW6B95-D3(BJ)": -7.6, "PBE0-D3(BJ)": -14.7, "r²SCAN-D4": -32.9}, {"member": "Ru(CH2CHCHCH2)(PhEt) + O → Ru(cyclo[C(CHCH3)CHCHCHCHCH])(CH2CHCHCH2) + OH (PhEt is ethylbenzene, C8H10) (O as a triplet)", "note": "Its own record has doubts.", "ωB97M-V": -52.3, "PW6B95-D3(BJ)": -62.2, "PBE0-D3(BJ)": -64.9, "r²SCAN-D4": -85.5}, {"member": "Ru(CH2CHCHCH2)(PhEt) + OH → Ru(cyclo[C(CH2CH2)CHCHCHCHCH])(CH2CHCHCH2) + H2O (PhEt is ethylbenzene, C8H10)", "note": "Its own record has doubts.", "ωB97M-V": -67.5, "PW6B95-D3(BJ)": -68.0, "PBE0-D3(BJ)": -70.0, "r²SCAN-D4": -76.3}, {"member": "Ru(CH2CHCHCH2)(PhEt) + OH → Ru(cyclo[C(CHCH3)CHCHCHCHCH])(CH2CHCHCH2) + H2O (PhEt is ethylbenzene, C8H10)", "note": "Its own record has doubts.", "ωB97M-V": -112.2, "PW6B95-D3(BJ)": -122.6, "PBE0-D3(BJ)": -120.2, "r²SCAN-D4": -129.0}], "agreement": {"margin": 4.0, "all methods": {"on_each_member's_sign": {"agree": 15, "disagree": 1}, "on_each_pair's_order": {"agree": 96, "disagree": 12, "too_close_to_tell": 12}}, "PW6B95-D3(BJ) against ωB97M-V": {"on_each_member's_sign": {"agree": 15, "disagree": 0, "too_close_to_tell": 1}, "on_each_pair's_order": {"agree": 110, "disagree": 1, "too_close_to_tell": 9}, "mean_difference": -7.32, "mean_absolute_difference_as_percent_of_the_mean_size": 12.4, "mean_absolute_difference_in_changes_between_members_as_percent_of_their_mean_size": 9.7}, "PBE0-D3(BJ) against ωB97M-V": {"on_each_member's_sign": {"agree": 15, "disagree": 0, "too_close_to_tell": 1}, "on_each_pair's_order": {"agree": 108, "disagree": 0, "too_close_to_tell": 12}, "mean_difference": -6.84, "mean_absolute_difference_as_percent_of_the_mean_size": 12.0, "mean_absolute_difference_in_changes_between_members_as_percent_of_their_mean_size": 8.9}, "r²SCAN-D4 against ωB97M-V": {"on_each_member's_sign": {"agree": 15, "disagree": 1}, "on_each_pair's_order": {"agree": 97, "disagree": 9, "too_close_to_tell": 14}, "mean_difference": -18.3, "mean_absolute_difference_as_percent_of_the_mean_size": 31.1, "mean_absolute_difference_in_changes_between_members_as_percent_of_their_mean_size": 17.3}}}, {"quantity": "the enthalpy of the fastest path's highest saddle over the free reactants at 298 K, in kJ/mol", "methods_and_checks": ["Single points in def2-TZVPD in PySCF, on ωB97X-D3(BJ) structures (or in a few cases ωB97X-V's) that the learned potential OrbMol-v2 proposed, with harmonic thermal terms. Each is one reaction of free molecules in the gas, which was listed by rule, and the pair may react faster in another way. Against measurements on small molecules, ωB97M-V missed three of our five marks. Its reaction enthalpies are off by 7 kJ/mol on average (8%) in 27 cases with no transition metal, which passed, and by 20 (24%) in 14 with one, which missed. Its 16 rates of abstraction are off threefold on average, which passed. Its 12 other rates are off twentyfold, and their changes between like cases by 106%, which missed. The worst are its only two of transition metals: Ti(NMe2)4 with NH3 is ten million times too slow, for no known reason, and Fe(CO)4 with H2, which changes spin, 20,000 times too fast. Its 20 activation energies are off by 7 kJ/mol (42%), which missed. In that order CCSD(T), which lacks that Ti case, is off by 6%, 16%, elevenfold, eightfold and 21%. Four more cases have no calculated rate. Nearly all the rates are of silanes and germanes, and none is of Mo, W, Ru, Rh or Ir, nor of an exchange between centres, a silylation, an addition to an oxo or a transfer of O."], "members": [{"member": "Ru(CH2CHCHCH2)(PhEt) + Br → Ru(cyclo[C(CHCH3)CHCHCHCHCH])(CH2CHCHCH2) + HBr (PhEt is ethylbenzene, C8H10)", "note": "Its own record has doubts.", "ωB97M-V": -3.5, "PW6B95-D3(BJ)": -29.1, "PBE0-D3(BJ)": -40.0, "r²SCAN-D4": -58.0}, {"member": "Ru(CH2CHCHCH2)(PhEt) + CH3 → Ru(cyclo[C(CH2CH2)CHCHCHCHCH])(CH2CHCHCH2) + CH4 (PhEt is ethylbenzene, C8H10)", "ωB97M-V": 54.5, "PW6B95-D3(BJ)": 43.0, "PBE0-D3(BJ)": 41.3, "r²SCAN-D4": 42.8}, {"member": "Ru(CH2CHCHCH2)(PhEt) + CH3 → Ru(cyclo[C(CHCH3)CHCHCHCHCH])(CH2CHCHCH2) + CH4 (PhEt is ethylbenzene, C8H10)", "ωB97M-V": 38.2, "PW6B95-D3(BJ)": 27.0, "PBE0-D3(BJ)": 23.8, "r²SCAN-D4": 22.7}, {"member": "Ru(CH2CHCHCH2)(PhEt) + Cl → Ru(cyclo[C(CH2CH2)CHCHCHCHCH])(CH2CHCHCH2) + HCl (PhEt is ethylbenzene, C8H10)", "note": "Its own record has doubts.", "ωB97M-V": -14.5, "PW6B95-D3(BJ)": -26.0, "PBE0-D3(BJ)": -34.9, "r²SCAN-D4": -46.5}, {"member": "Ru(CH2CHCHCH2)(PhEt) + Cl → Ru(cyclo[C(CHCH3)CHCHCHCHCH])(CH2CHCHCH2) + HCl (PhEt is ethylbenzene, C8H10)", "note": "Its own record has doubts.", "ωB97M-V": -52.7, "PW6B95-D3(BJ)": -59.7, "PBE0-D3(BJ)": -71.1, "r²SCAN-D4": -81.9}, {"member": "Ru(CH2CHCHCH2)(PhEt) + F → Ru(cyclo[C(CHCH3)CHCHCHCHCH])(CH2CHCHCH2) + HF (PhEt is ethylbenzene, C8H10)", "note": "Its own record has doubts.", "ωB97M-V": -179.0, "PW6B95-D3(BJ)": -183.8, "PBE0-D3(BJ)": -179.4, "r²SCAN-D4": -205.2}, {"member": "Ru(CH2CHCHCH2)(PhEt) + H → Ru(cyclo[C(CH2CH2)CHCHCHCHCH])(CH2CHCHCH2) + H2 (PhEt is ethylbenzene, C8H10)", "ωB97M-V": 38.3, "PW6B95-D3(BJ)": 29.0, "PBE0-D3(BJ)": 26.3, "r²SCAN-D4": 11.1}, {"member": "Ru(CH2CHCHCH2)(PhEt) + H → Ru(cyclo[C(CHCH3)CHCHCHCHCH])(CH2CHCHCH2) + H2 (PhEt is ethylbenzene, C8H10)", "ωB97M-V": 21.0, "PW6B95-D3(BJ)": 9.1, "PBE0-D3(BJ)": 5.7, "r²SCAN-D4": -11.5}, {"member": "Ru(CH2CHCHCH2)(PhEt) + NH2 → Ru(cyclo[C(CH2CH2)CHCHCHCHCH])(CH2CHCHCH2) + NH3 (PhEt is ethylbenzene, C8H10)", "ωB97M-V": 28.1, "PW6B95-D3(BJ)": 19.9, "PBE0-D3(BJ)": 14.8, "r²SCAN-D4": 10.8}, {"member": "Ru(CH2CHCHCH2)(PhEt) + NH2 → Ru(cyclo[C(CHCH3)CHCHCHCHCH])(CH2CHCHCH2) + NH3 (PhEt is ethylbenzene, C8H10)", "ωB97M-V": 17.9, "PW6B95-D3(BJ)": 8.3, "PBE0-D3(BJ)": 2.7, "r²SCAN-D4": -4.2}, {"member": "Ru(CH2CHCHCH2)(PhEt) + O → Ru(cyclo[C(CH2CH2)CHCHCHCHCH])(CH2CHCHCH2) + OH (PhEt is ethylbenzene, C8H10) (O as a triplet)", "note": "Its own record has doubts.", "ωB97M-V": -90.4, "PW6B95-D3(BJ)": -104.7, "PBE0-D3(BJ)": -115.5, "r²SCAN-D4": -157.8}, {"member": "Ru(CH2CHCHCH2)(PhEt) + O → Ru(cyclo[C(CHCH3)CHCHCHCHCH])(CH2CHCHCH2) + OH (PhEt is ethylbenzene, C8H10) (O as a triplet)", "note": "Its own record has doubts.", "ωB97M-V": -107.7, "PW6B95-D3(BJ)": -126.9, "PBE0-D3(BJ)": -139.3, "r²SCAN-D4": -185.6}, {"member": "Ru(CH2CHCHCH2)(PhEt) + OH → Ru(cyclo[C(CH2CH2)CHCHCHCHCH])(CH2CHCHCH2) + H2O (PhEt is ethylbenzene, C8H10)", "note": "Its own record has doubts.", "ωB97M-V": -16.3, "PW6B95-D3(BJ)": -25.4, "PBE0-D3(BJ)": -28.2, "r²SCAN-D4": -39.3}, {"member": "Ru(CH2CHCHCH2)(PhEt) + OH → Ru(cyclo[C(CHCH3)CHCHCHCHCH])(CH2CHCHCH2) + H2O (PhEt is ethylbenzene, C8H10)", "note": "Its own record has doubts.", "ωB97M-V": -54.4, "PW6B95-D3(BJ)": -58.2, "PBE0-D3(BJ)": -66.8, "r²SCAN-D4": -89.9}], "agreement": {"margin": 4.0, "all methods": {"on_each_member's_sign": {"agree": 11, "disagree": 2, "too_close_to_tell": 1}, "on_each_pair's_order": {"agree": 84, "disagree": 3, "too_close_to_tell": 4}}, "PW6B95-D3(BJ) against ωB97M-V": {"on_each_member's_sign": {"agree": 13, "disagree": 0, "too_close_to_tell": 1}, "on_each_pair's_order": {"agree": 85, "disagree": 0, "too_close_to_tell": 6}, "mean_difference": -11.2, "mean_absolute_difference_as_percent_of_the_mean_size": 21.9, "mean_absolute_difference_in_changes_between_members_as_percent_of_their_mean_size": 8.1}, "PBE0-D3(BJ) against ωB97M-V": {"on_each_member's_sign": {"agree": 12, "disagree": 0, "too_close_to_tell": 2}, "on_each_pair's_order": {"agree": 85, "disagree": 2, "too_close_to_tell": 4}, "mean_difference": -17.1, "mean_absolute_difference_as_percent_of_the_mean_size": 33.5, "mean_absolute_difference_in_changes_between_members_as_percent_of_their_mean_size": 13.0}, "r²SCAN-D4 against ωB97M-V": {"on_each_member's_sign": {"agree": 11, "disagree": 2, "too_close_to_tell": 1}, "on_each_pair's_order": {"agree": 84, "disagree": 2, "too_close_to_tell": 5}, "mean_difference": -33.7, "mean_absolute_difference_as_percent_of_the_mean_size": 65.9, "mean_absolute_difference_in_changes_between_members_as_percent_of_their_mean_size": 28.1}}}]}